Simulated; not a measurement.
{"property": "how strain changes a point defect's energies", "host": "4H-SiC", "formula": "SiC", "defect": "S on a site of C paired with Sc on a site of Si", "symbol": "S_C–Sc_Si", "method": "Plane-wave PAW DFT, in a supercell of 160 sites with one k-point away from Γ, Gaussian smearing of 0.01 eV and no symmetry, at 0 K and without vibrations, dispersion or spin–orbit coupling. Each charge starts from its own lowest site, structure and spin, which a search of many sites, rebonded shapes and random moves had found in r²SCAN and HSE06, without strain and with an older build. HSE06 relaxed the atoms to 0.005 eV/Å without strain, and to 0.01 at each strain of the series. DD-r²SCAN and r²SCAN each moved the atoms again, without strain. Each method has its own lattice and elastic constants, and its cutoff's middle is 390 eV in HSE06, 450 eV in DD-r²SCAN and 450 eV in r²SCAN. DD-r²SCAN is a dielectric-dependent global hybrid on r²SCAN, whose 15.1% of exact exchange is the inverse of r²SCAN's optical permittivity. G₀W₀ gives only the slope of the host's gap, on r²SCAN's orbitals and lattice and among 6×6×2 k-points. Each relaxed cell was searched for lower electronic states. A strained one starts from the unstrained structure and magnetic order, so another form may come lower under strain. Dipoles come from the stress less the perfect supercell's, averaged over the defect's own symmetry. Charged formation energies have Kumagai and Oba's correction, with r²SCAN's static permittivity and its slope in the strain. Their dipoles take the band edge's own slope, in place of the program's estimated offset.", "known_error": "Against measurements, and as a share of their mean size, HSE06 missed the volumes of 12 dopants in Si, Ge, GaAs and diamond by 20% on average, the pressure shifts of 16 levels in Si, Ge, GaAs and InP by 19%, and the traceless dipoles of 6 defects in Si and diamond by 26%, with every clear sign right. Most of those levels' shifts are largely the band's own. No other host was checked, and so no oxide or nitride.", "definitions": "Strain and stress are positive in tension. The conventional cell's a lies along x and its b in the plane of x and y, and tensors are listed as xx, yy, zz, yz, xz and xy. The elastic dipole is minus the formation energy's slope in the strain, with the atoms' chemical potentials fixed. The relaxation volume is that energy's slope in the pressure, where 1 Å³ is 6.24 meV/GPa. It's the crystal's change of volume at a fixed number of sites. An atom's listed neighbours are only its nearest, and may leave out bonds that are over about a tenth longer. A charged defect's values depend on where its electrons go, and have the Fermi level tied to the valence band's top unless they name the conduction band. Where a strain splits either edge, dipoles and slopes take its mean, while the series takes the highest valence state and the lowest conduction one. Under biaxial strain the crystal is a film on the named plane with a free face, and under uniaxial stress a bar along the named direction with free sides, both by linear elasticity. The values hold only for the printed form and its copies under the host's symmetry. Any form on an unlike site or along an unlike bond (basal instead of along c, or the reverse) wasn't strained, though it can lie close in energy and have slopes of the other sign.", "notes": [], "host_crystal": {"space_group": "P6_3mc", "a_b_c_Å": {"HSE06": [3.073, 3.073, 10.056], "DD-r²SCAN": [3.069, 3.069, 10.048], "r²SCAN": [3.078, 3.078, 10.077]}, "volume_per_atom_Å3": {"HSE06": 10.28, "DD-r²SCAN": 10.25, "r²SCAN": 10.33}, "bulk_modulus_GPa": {"HSE06": 233, "DD-r²SCAN": 235, "r²SCAN": 227}, "elastic_constants_in_HSE06_GPa": {"C11": 528, "C12": 115, "C13": 58, "C33": 577, "C44": 171, "C66": 207}, "band_gap_eV": {"HSE06": 3.15, "DD-r²SCAN": 3.51, "r²SCAN": 2.61}, "gap_under_pressure_meV_per_GPa": {"HSE06": 2.4, "DD-r²SCAN": 3.0, "r²SCAN": 2.2, "G₀W₀": 4.4}, "dipole_to_add_per_unit_charge_for_the_conduction_band_in_HSE06_eV": [-2.6, -2.6, 6.7, 0.0, 0.0, 0.0]}, "states": [{"charge": 1, "net_spin_μB": 0, "structure_in_HSE06": {"point_group_within_0.1_Å": "3m", "in_words": "One Sc has 3 C at 2.06 to 2.07 Å, 1 C at 2.36 Å, 1 S at 2.46 Å and 3 Si at 2.68 Å, and lies 0.66 Å from a site of Si, which in the perfect crystal has 4 neighbours at a mean 1.88 Å. One S has 3 Si at 2.17 Å and 1 Sc at 2.46 Å, and lies on a site of C, which in the perfect crystal has 4 neighbours at a mean 1.88 Å. The host's other largest moves are C by 0.31 Å.", "nearest_atoms_Å": ["S 0.00 0.00 1.23", "Sc 0.00 0.00 -1.23", "C -0.01 -2.06 -1.27", "C -1.79 1.02 -1.27", "C 1.79 1.03 -1.27", "Si 0.00 2.02 2.01", "Si 1.75 -1.01 2.02", "Si -1.75 -1.01 2.01", "C 0.00 0.00 -3.59", "Si 0.00 -1.90 -3.11", "Si 1.65 0.95 -3.11", "Si -1.65 0.95 -3.11"]}, "Bader_charges_and_volumes_in_HSE06": "Sc +1.74 e and 8.6 Å³; S -1.56 e and 20.4 Å³; the perfect host's C -2.86 e and 16.3 Å³; the perfect host's Si +2.86 e and 4.3 Å³", "elastic_dipole_eV": {"HSE06": [33.8, 33.8, 10.4, 0.0, 0.0, 0.0], "DD-r²SCAN": [34.6, 34.6, 10.5, 0.0, 0.0, 0.0], "r²SCAN": [33.9, 33.9, 10.0, 0.0, 0.0, 0.0]}, "relaxation_volume_Å3": {"HSE06": 17.9, "DD-r²SCAN": 18.1, "r²SCAN": 18.3}, "relaxation_volume_with_the_Fermi_level_at_the_conduction_band_Å3": {"HSE06": 18.2, "DD-r²SCAN": 18.5, "r²SCAN": 18.6}, "slopes_of_the_formation_energy": {"meV_per_%_of_biaxial_strain": {"(0 0 1)": {"HSE06": -656, "DD-r²SCAN": -673, "r²SCAN": -661}}, "meV_per_%_of_strain_under_uniaxial_stress": {"[1 0 0]": {"HSE06": -260, "DD-r²SCAN": -269, "r²SCAN": -264}}}}], "agreement_of_the_methods": "Each of the defect's volumes and slopes has 3 methods. Of the 4 that aren't close to zero, they agree on every sign, and their range is a median 2% of the largest size.", "series_in_HSE06": {"hydrostatic_pressure": {"volume_change_%": [-1.5, 0.0, 1.5], "pressure_GPa": [3.6, 0.0, -3.38], "band_gap_eV": [3.154, 3.146, 3.137], "charge_+1": {"change_in_formation_energy_meV": [393, 0, -384], "the_same_at_the_conduction_band_meV": [401, 0, -393], "mean_distance_from_Sc_to_its_3_nearest_C_Å": [2.054, 2.064, 2.074], "mean_distance_from_S_to_its_3_nearest_Si_Å": [2.158, 2.168, 2.178]}}, "biaxial_strain_on_(0 0 1)": {"strain_%": [-2.0, -1.0, 0.0, 1.0, 2.0], "stress_GPa": [-13.71, -6.58, 0.0, 6.06, 11.62], "volume_change_per_unit_strain": 1.8, "band_gap_eV": [2.986, 3.073, 3.146, 3.145, 3.042], "rise_of_the_valence_top_beyond_its_mean_slope_meV": [14, 3, 0, 62, 158], "charge_+1": {"change_in_formation_energy_meV": [1356, 667, 0, -586, -1123], "the_same_at_the_conduction_band_meV": [1196, 594, 0, -587, -1227], "mean_distance_from_Sc_to_its_3_nearest_C_Å": [2.029, 2.046, 2.064, 2.082, 2.101], "mean_distance_from_S_to_its_3_nearest_Si_Å": [2.137, 2.152, 2.168, 2.184, 2.201]}}, "uniaxial_stress_along_[1 0 0]": {"strain_%": [-1.0, 0.0, 1.0], "stress_GPa": [-5.12, 0.0, 4.87], "volume_change_per_unit_strain": 0.71, "band_gap_eV": [3.04, 3.146, 3.068], "rise_of_the_valence_top_beyond_its_mean_slope_meV": [55, 0, 50], "charge_+1": {"change_in_formation_energy_meV": [310, 0, -215], "the_same_at_the_conduction_band_meV": [204, 0, -293], "mean_distance_from_Sc_to_its_3_nearest_C_Å": [2.057, 2.064, 2.071], "mean_distance_from_S_to_its_3_nearest_Si_Å": [2.162, 2.168, 2.174]}}}, "run_times": ["HSE06 relaxation and search for lower states of the perfect supercell, in the DFT code (160 atoms): 23 s on one H100.", "HSE06 relaxation and search for lower states, in the DFT code (160 atoms): 21 s on one H100.", "HSE06 relaxations and searches for lower states under strain of the perfect supercell, in the DFT code, 3 runs (160 atoms): 32 to 58 s each on one H200.", "HSE06 relaxations and searches for lower states under strain, in the DFT code (160 atoms): 112 s on one H100.", "DD-r²SCAN relaxation and search for lower states of the perfect supercell, in the DFT code (160 atoms): 25 s on one H200.", "DD-r²SCAN relaxation and search for lower states, in the DFT code (160 atoms): 31 s on one H100.", "r²SCAN relaxation and search for lower states of the perfect supercell, in the DFT code (160 atoms): 68 s on 8 vCPUs (AMD EPYC).", "r²SCAN relaxation and search for lower states, in the DFT code (160 atoms): 112 s on 8 vCPUs (AMD EPYC 9755)."]}